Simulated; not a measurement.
{"series": "Ordered monolayers: R = 11-hydroxyundecyl; bare monoclinic ZrO₂(-111); 4.51 molecules per nm²", "what_changes": "the head", "about": "These values are gathered from the members' own records, and the series may have further members that aren't given here. A pair of members is compared in the methods that have both. The methods disagree on it if two put it in opposite orders, each by more than any stated margin, and it's otherwise too close to tell if one is within that margin. Signs are counted likewise. A percentage is null where the mean size is within the margin. Agreement between methods doesn't show that they're right.", "quantities": [{"quantity": "the energy of the equation, per molecule, in eV", "methods_and_checks": ["Plane-wave PAW DFT in VASP 6.6.1, at 0 K with no vibrations. rev-vdW-DF2 relaxed the structures, and r²SCAN+rVV10, optB88-vdW and BEEF-vdW are single points on those. These calculations missed our marks against measured monolayers, as their changes of work function are off by 69 to 87%, mostly too negative, and their energies are unchecked. A second, harder search of 55 random layers found a packing over 0.1 eV lower for 3 of them, by up to 0.3 eV (16%). It moved their changes of work function, which depend strongly on the packing, by about 0.14 eV (12%) on average, and by up to 1.6 eV."], "members": [{"member": "R–COOH → RCOO* + H*", "rev-vdW-DF2": -2.88, "r²SCAN+rVV10": -3.11, "optB88-vdW": -3.4, "BEEF-vdW": -2.17}, {"member": "R–PO(OH)₂ → RPO₃H* + H*", "note": "A proton has passed between the cell's heads, which hold 0 and 2 acidic H, so the equation gives only their average form.", "rev-vdW-DF2": -3.46, "r²SCAN+rVV10": -3.75, "optB88-vdW": -3.98, "BEEF-vdW": -2.56}, {"member": "R–SH → RS* + H*", "note": "Protons moved as it relaxed. In each cell the molecules have given 1 to the face, where by the equation they give 2. The values are of the relaxed structure.", "rev-vdW-DF2": -2.07, "r²SCAN+rVV10": -2.23, "optB88-vdW": -2.52, "BEEF-vdW": -1.32}], "agreement": {"margin": 0.1, "all methods": {"on_each_member's_sign": {"agree": 3, "disagree": 0}, "on_each_pair's_order": {"agree": 3, "disagree": 0}}, "r²SCAN+rVV10 against rev-vdW-DF2": {"on_each_member's_sign": {"agree": 3, "disagree": 0}, "on_each_pair's_order": {"agree": 3, "disagree": 0}, "mean_difference": -0.227, "mean_absolute_difference_as_percent_of_the_mean_size": 8.1, "mean_absolute_difference_in_changes_between_members_as_percent_of_their_mean_size": 9.4}, "optB88-vdW against rev-vdW-DF2": {"on_each_member's_sign": {"agree": 3, "disagree": 0}, "on_each_pair's_order": {"agree": 3, "disagree": 0}, "mean_difference": -0.497, "mean_absolute_difference_as_percent_of_the_mean_size": 17.7, "mean_absolute_difference_in_changes_between_members_as_percent_of_their_mean_size": 5.0}, "BEEF-vdW against rev-vdW-DF2": {"on_each_member's_sign": {"agree": 3, "disagree": 0}, "on_each_pair's_order": {"agree": 3, "disagree": 0}, "mean_difference": 0.787, "mean_absolute_difference_as_percent_of_the_mean_size": 28.1, "mean_absolute_difference_in_changes_between_members_as_percent_of_their_mean_size": 13.7}}}, {"quantity": "the change of work function, in eV", "methods_and_checks": ["Plane-wave PAW DFT in VASP 6.6.1, at 0 K with no vibrations. rev-vdW-DF2 relaxed the structures, and r²SCAN+rVV10, optB88-vdW and BEEF-vdW are single points on those. These calculations missed our marks against measured monolayers, as their changes of work function are off by 69 to 87%, mostly too negative, and their energies are unchecked. A second, harder search of 55 random layers found a packing over 0.1 eV lower for 3 of them, by up to 0.3 eV (16%). It moved their changes of work function, which depend strongly on the packing, by about 0.14 eV (12%) on average, and by up to 1.6 eV."], "members": [{"member": "R–COOH → RCOO* + H*", "rev-vdW-DF2": -1.27, "r²SCAN+rVV10": -1.25, "optB88-vdW": -1.26, "BEEF-vdW": -1.15}, {"member": "R–PO(OH)₂ → RPO₃H* + H*", "note": "A proton has passed between the cell's heads, which hold 0 and 2 acidic H, so the equation gives only their average form.", "rev-vdW-DF2": -0.82, "r²SCAN+rVV10": -0.77, "optB88-vdW": -0.8, "BEEF-vdW": -0.7}, {"member": "R–SH → RS* + H*", "note": "Protons moved as it relaxed. In each cell the molecules have given 1 to the face, where by the equation they give 2. The values are of the relaxed structure.", "rev-vdW-DF2": 0.05, "r²SCAN+rVV10": 0.09, "optB88-vdW": 0.07, "BEEF-vdW": 0.13}], "agreement": {"margin": 0.3, "all methods": {"on_each_member's_sign": {"agree": 2, "disagree": 0, "too_close_to_tell": 1}, "on_each_pair's_order": {"agree": 3, "disagree": 0}}, "r²SCAN+rVV10 against rev-vdW-DF2": {"on_each_member's_sign": {"agree": 2, "disagree": 0, "too_close_to_tell": 1}, "on_each_pair's_order": {"agree": 3, "disagree": 0}, "mean_difference": 0.0367, "mean_absolute_difference_as_percent_of_the_mean_size": 5.1, "mean_absolute_difference_in_changes_between_members_as_percent_of_their_mean_size": 2.3}, "optB88-vdW against rev-vdW-DF2": {"on_each_member's_sign": {"agree": 2, "disagree": 0, "too_close_to_tell": 1}, "on_each_pair's_order": {"agree": 3, "disagree": 0}, "mean_difference": 0.0167, "mean_absolute_difference_as_percent_of_the_mean_size": 2.3, "mean_absolute_difference_in_changes_between_members_as_percent_of_their_mean_size": 0.8}, "BEEF-vdW against rev-vdW-DF2": {"on_each_member's_sign": {"agree": 2, "disagree": 0, "too_close_to_tell": 1}, "on_each_pair's_order": {"agree": 3, "disagree": 0}, "mean_difference": 0.107, "mean_absolute_difference_as_percent_of_the_mean_size": 15.0, "mean_absolute_difference_in_changes_between_members_as_percent_of_their_mean_size": 3.0}}}]}